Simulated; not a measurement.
{"formula": "Mg2Pd5Sb2", "space_group": "P4/mmm", "property": "orbital make-up of the electronic states", "method": {"name": "r²SCAN, with Löwdin's projections of the states", "program": "our DFT code", "known_error": "In our tests on 61 crystals, our DFT code and VASP agreed within 0.05 eV on a centre and 1 point on a share nine times in ten, but another choice of orbitals often changes a share by 10 to 60% of itself, and typically moves a centre by 0.1 eV, or by 0.3 for an early metal's d and 0.7 for a metal's p."}, "notes": ["Our DFT code projects the states on free atoms' orbitals, made orthogonal by Löwdin's method, and our own script averages over energy, so counts and shares are approximate.", "A shell's centre is the mean energy of the middle 80% of its filled states, over all its element's atoms, and its marks are the means around their 10% and 90% points. Its count includes its share of the bonds, so a formally empty shell has one too.", "Energies are from the Fermi level, and states are counted down to −12 eV, or −17 for Sb 5s and Sb 5p. A shell may have gaps between its marks, so its centre is a mean and needn't be a level. Weight in a distant band can pull a mark far out, and the centre too.", "Densities of states are of both spins, and are converged to about 5%, except beside narrow peaks and in dips. Those at the Fermi level are averaged over about 0.1 eV, so beside a steep edge they take in its tail.", "The rest of the states lies in shells that aren't named, such as most elements' outer s, or in no orbital, as between the atoms. Most metals' empty p shells aren't projected on, so their neighbours' counts and shares take in part of that weight.", "These states are calculated without spin–orbit coupling, which would split Sb 5p."], "values": {"filled_shells": {"Pd 4d": {"electrons_per_atom": 9.5, "centre_eV": -3.02, "lower_mark_eV": -4.8, "upper_mark_eV": -1.3}, "Sb 5s": {"electrons_per_atom": 1.6, "centre_eV": -10.36, "lower_mark_eV": -12.1, "upper_mark_eV": -3.8}, "Sb 5p": {"electrons_per_atom": 3.7, "centre_eV": -4.13, "lower_mark_eV": -6.7, "upper_mark_eV": -0.8}}, "states_at_the_fermi_level_per_eV_per_atom": 0.34, "mean_states_per_eV_per_atom_in_ranges_from_the_fermi_level": {"−1.5 to 0 eV": 0.61, "−0.3 to 0 eV": 0.31, "0 to 0.3 eV": 0.34, "0 to 1.5 eV": 0.36}, "shares_at_the_fermi_level_percent": {"Pd 4d": 42, "Sb 5p": 32, "Sb 5s": 4, "the rest": 22}, "states_at_the_fermi_level_per_eV_per_atom_of_its_element": {"Pd 4d": 0.26, "Sb 5s": 0.059, "Sb 5p": 0.5}}, "structure": {"cell": {"a": 4.228, "c": 9.377}, "sites": [["Mg", "1a", 0, 0, 0], ["Mg", "1b", 0, 0, 0.5], ["Pd", "1c", 0.5, 0.5, 0], ["Pd", "4i", 0, 0.5, 0.1923], ["Sb", "2h", 0.5, 0.5, 0.3522]], "relaxed_in": "r²SCAN", "starting_structure": "a guess, made by putting other elements into a known structure and scaling its cell"}, "ground_state": {"method": "r²SCAN", "program": "our DFT code", "energy_above_hull_meV_per_atom": 228, "magnetic_order": "none"}, "notes_on_the_results": {"notes": ["Within 1.5 eV of the Fermi level the density of states, per eV and atom and averaged over about 0.1 eV, is highest (1.11) at −1.15 eV. Within 1.5 eV of the Fermi level it is lowest (0.28) at −0.35 eV."]}, "run_times": {"this_property": ["Our DFT code, r²SCAN single point with density of states (9 atoms, 324 k-points, 1,792-point k-mesh for the density of states): 24 s on 16 vCPUs (Intel Xeon)."]}}